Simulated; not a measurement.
{"formula": "LaNi8Si3", "space_group": "C2/c", "property": "plasma frequency and Fermi velocity", "method": {"name": "r²SCAN", "program": "The DFT code and BoltzTraP2 26.3.1", "known_error": "In our tests on 28 metals, its plasma frequencies missed the measured ones by 13% in the median and were mostly too high, most of all in the magnets Fe and FeSn, at 1.7 and 2.6 times the measured."}, "notes": ["BoltzTraP2 interpolated the bands from 4418 irreducible k-points. The sums over the Fermi surface are at 300 K, without spin–orbit coupling. The plasma frequency is Drude's, unscreened. All electrons are taken to have one mean free path λ, which isn't calculated. Correlations that make electrons heavier are left out."], "structure": {"cell": {"a": 6.308, "b": 13.763, "c": 7.485, "beta": 113.5}, "sites": [["La", "4e", 0, 0.3679, 0.25], ["Ni", "4a", 0, 0, 0], ["Ni", "4e", 0, 0.8771, 0.25], ["Ni", "8f", 0.0222, 0.1665, 0.4195], ["Ni", "8f", 0.1376, 0.2915, 0.6709], ["Ni", "8f", 0.1391, 0.4244, 0.9289], ["Si", "4c", 0.25, 0.25, 0], ["Si", "8f", 0.2263, 0.0477, 0.3237]], "relaxed_in": "r²SCAN", "starting_structure": "a guess, made by putting other elements into another crystal's structure, and relaxing or resizing it with learned potentials"}, "values": {"plasma_frequency_eV": 2.21, "rms_fermi_velocity_1e5_m_per_s": 1.92, "resistivity_times_mean_free_path_1e-16_ohm_m2": 20.7, "lowest_plasma_frequency_eV": 1.97, "highest_plasma_frequency_eV": 2.41, "resistivity_times_mean_free_path_along_best_axis_1e-16_ohm_m2": 18.2, "resistivity_times_mean_free_path_along_worst_axis_1e-16_ohm_m2": 26.2}, "ground_state": {"method": "r²SCAN", "program": "dft", "energy_above_hull_meV_per_atom": 22, "magnetic_order": "none"}, "notes_on_the_results": {"notes": ["The plasma frequency is 2.41 eV at 7° from [10−1], 2.24 at 17° from [101] and 1.97 along b, with a root mean square of 2.21. On their own k-mesh, these sums have 0.63 states per eV and atom at the Fermi level.", "The resistivity times λ is 18.2 × 10⁻¹⁶ Ω m² at 8° from [10−1], 19.3 at 19° from [101] and 26.2 along b, with a harmonic mean of 20.7."]}, "run_times": {"this_property": ["r²SCAN single point with band energies, 21 runs (24 atoms, 192 k-points): from 33 s (bands at 94 k-points) to 95 s (bands at 320 k-points) on 16 vCPUs, summing to 22 min.", "BoltzTraP2, band interpolation and Boltzmann transport, 4 runs (24 atoms, 13 bands): from 3 s (94 irreducible k-points) to 13 s (1,686 irreducible k-points) on 4 vCPUs (AMD EPYC), summing to 23 s.", "BoltzTraP2, band interpolation and Boltzmann transport (24 atoms, 13 bands, 4,418 irreducible k-points): 40 s on 32 vCPUs (AMD EPYC).", "Together these used 6.2 vCPU-hours."]}}